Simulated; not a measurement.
{"subject": "Segregation of C to the Σ13 (431)[-111] symmetric tilt boundary of Cu (fcc)", "series": ["Guests at the Σ13 (431)[-111] symmetric tilt boundary of Cu (fcc), in which the guest changes", "C at the grain boundaries of Cu (fcc), in which the boundary changes", "C at the Σ13 (431)[-111] symmetric tilt boundary of fcc metals, in which the host changes"], "method": "Plane-wave PAW r²SCAN, at a cutoff of 450 eV, with no spin–orbit coupling, zero-point energy or entropy. The periodic cell has 204 sites and one guest for every 0.98 nm² of the boundary, 9.8 Å from its images. Its size is fixed, and its second boundary, whose atoms are held, is 12.2 Å away. The learned potential PET-MAD proposed forms at the boundary from 72 starts. r²SCAN relaxed 6 of those forms, mostly the likeliest to be lowest. The perfect crystal, in a cell of 108 sites, was searched likewise. The starts had the guest both on sites and in holes, and an atom that it replaces goes to the perfect crystal. A guest beside a vacancy wasn't tried, and a large one may lie lower there. Relaxations ran to 0.015 eV/Å, looser than the program's default, on 4 k-points with a Gaussian smearing of 0.25 eV. Each energy is a single point on 25 k-points, at a smearing of 0.15 eV, with a search for lower electronic states, extrapolated to no smearing. In those the program solves a few k-points and interpolates to the rest, which isn't its default, and the search's trials take a coarser mesh. The other cells' meshes are about as dense. The other methods are such single points on r²SCAN's lowest structures, scaled to their own volume of Cu: PBEsol (390 eV, lengths × 0.9964) and RPBE (390 eV, lengths × 1.0269). Neighbours are an element's atoms up to 1.25 times as far as its nearest. A segregation energy is a form's energy less that of the guest's lowest form in the perfect crystal, so a negative one means that the boundary binds it. Whether the guest would dissolve or precipitate isn't tested.", "known_errors": "In our tests on 14 cases in metals, twice the area moved the lowest segregation energy by 0.04 eV on average (6% of the mean size, and at most 0.20 eV), and the change in the work of separation by 0.05 eV on average (5% of the mean size, and at most 0.39 eV). Harder searches on other potentials found a form over 0.05 eV lower, in the bulk or at the boundary, in none of 40 random cases, and on the faces in 1 of 40.", "lab_check": "This sort missed its lab check, of segregation energies in metals. Differences between guests' enthalpies in one metal were off by 0.43 eV, or 139% of their measured size. The median of three of our higher-energy boundaries stood for a polycrystal. Ours is the lowest site's energy at 0 K, while a measurement is made hot, and averages over many sites.", "clean_boundary": {"method": "r²SCAN", "crystal": "fcc", "sigma": 13, "disorientation_deg": 27.8, "energy_J_m2": 0.94, "excess_volume_A": 0.28, "work_of_separation_J_m2": 2.81, "roomiest_hole_radius_A": 1.92, "roomiest_hole_radius_in_the_bulk_A": 1.79, "repeat_in_coincidence_cells": 1, "found_by": "A search of 692 trials on interatomic potentials, ranked by the learned PET-MAD, varied the grains' slide, the boundary's number of atoms and its repeat, at the crystal's composition. r²SCAN relaxed the lowest candidates, and this is the lowest of those that ended soundly, or the simplest that ties with it. Another form lies within 3% of its energy."}, "in_the_perfect_crystal": [{"form": "interstitial", "r²SCAN": {"nearest_site_of_the_clean_cell_A": 1.79, "guest_to_neighbours_A": {"Cu": [1.9, 1.9, 1.91, 1.91, 1.91, 1.91]}, "guest_Voronoi_volume_A3": 6.9, "largest_move_of_the_host_A": 0.12, "guest_Bader_charge_e": -1.01}}, {"form": "off its site, with one Cu site left empty 1.6 Å away", "r²SCAN": {"site_without_the_guest": {"neighbours": "12 Cu at a mean 2.53 Å", "Voronoi_volume_A3": 11.4}, "guest_off_that_site_A": 1.55, "guest_to_neighbours_A": {"Cu": [1.89, 1.89, 1.89, 1.89, 2.04]}, "guest_Voronoi_volume_A3": 9.7, "largest_move_of_the_host_A": 0.09, "guest_Bader_charge_e": -0.89, "above_the_lowest_eV": 1.0}}], "at_the_boundary": [{"form": "interstitial, 1.2 Å from the plane", "such_places_per_nm2": 6.14, "r²SCAN": {"nearest_site_of_the_clean_cell_A": 1.7, "guest_to_neighbours_A": {"Cu": [1.95, 2.0, 2.0, 2.03, 2.06, 2.08, 2.15]}, "guest_Voronoi_volume_A3": 7.9, "largest_move_of_the_host_A": 0.26, "guest_Bader_charge_e": -1.01, "segregation_energy_eV": -0.85}}, {"form": "interstitial, on the plane", "such_places_per_nm2": 3.07, "r²SCAN": {"nearest_site_of_the_clean_cell_A": 1.86, "guest_to_neighbours_A": {"Cu": [1.98, 1.99, 2.02, 2.02, 2.07, 2.1, 2.19]}, "guest_Voronoi_volume_A3": 7.8, "largest_move_of_the_host_A": 0.13, "guest_Bader_charge_e": -1.01, "segregation_energy_eV": -0.81}}, {"form": "in place of Cu, on the plane", "such_places_per_nm2": 3.07, "r²SCAN": {"site_without_the_guest": {"neighbours": "9 Cu at a mean 2.42 Å", "Voronoi_volume_A3": 11.4}, "guest_off_that_site_A": 0.7, "guest_to_neighbours_A": {"Cu": [1.99, 2.0, 2.01, 2.01, 2.06, 2.06, 2.43]}, "guest_Voronoi_volume_A3": 8.4, "largest_move_of_the_host_A": 0.66, "guest_Bader_charge_e": -0.97, "segregation_energy_eV": -0.65}}, {"form": "interstitial, on the plane", "such_places_per_nm2": 3.07, "r²SCAN": {"nearest_site_of_the_clean_cell_A": 1.52, "guest_to_neighbours_A": {"Cu": [1.9, 1.92, 1.96, 1.97, 1.99, 2.0]}, "guest_Voronoi_volume_A3": 7.9, "largest_move_of_the_host_A": 0.67, "guest_Bader_charge_e": -0.99, "segregation_energy_eV": -0.58}}, {"form": "interstitial, 1.2 Å from the plane", "such_places_per_nm2": 6.14, "r²SCAN": {"nearest_site_of_the_clean_cell_A": 1.6, "guest_to_neighbours_A": {"Cu": [1.93, 1.96, 2.02, 2.05, 2.06, 2.09]}, "guest_Voronoi_volume_A3": 8.5, "largest_move_of_the_host_A": 0.4, "guest_Bader_charge_e": -0.95, "segregation_energy_eV": -0.55}}, {"form": "interstitial, 1.4 Å from the plane", "such_places_per_nm2": 6.14, "r²SCAN": {"nearest_site_of_the_clean_cell_A": 1.47, "guest_to_neighbours_A": {"Cu": [1.96, 1.96, 2.01, 2.06, 2.07, 2.18]}, "guest_Voronoi_volume_A3": 8.6, "largest_move_of_the_host_A": 0.52, "guest_Bader_charge_e": -0.94, "segregation_energy_eV": -0.54}}], "lowest_form": {"segregation_energy_eV": {"r²SCAN": -0.85, "PBEsol": -0.87, "RPBE": -0.6}, "agreement": "The methods agree on the sign. In r²SCAN, PBEsol and RPBE the boundary binds the guest. They span 0.27 eV, or 31% of the largest."}, "cohesion": {"method": "The cell is parted at the weakest cut that was found for the clean boundary (others may be as weak) by 13 Å of vacuum, with a dipole correction, and relaxed. The change in the work of separation is the guest's energy on the faces less that in its lowest form at the boundary (Rice and Wang's measure), so a positive one strengthens it and a negative one embrittles it. This is ideal brittle parting, with no plasticity, and it matters only as far as the guest gathers there. r²SCAN relaxed 7 of the potential's forms on the faces.", "lab_check": "This sort passed its lab check, of the sign of a guest's effect on cohesion in metals. Most of those measurements are loose, and the size of the change is unchecked.", "with_the_guest_in_its_lowest_form_on_or_just_under_either_face": {"form": "added, 0.3 Å beneath the outermost plane of a face", "r²SCAN": {"guest_to_neighbours_A": {"Cu": [1.98, 2.01, 2.05, 2.09, 2.13, 2.13]}, "largest_move_of_the_host_A": 0.5, "guest_Bader_charge_e": -0.95, "change_in_work_function_eV": 0.08, "segregation_energy_eV": -0.71}, "change_in_work_of_separation_eV_per_guest": {"r²SCAN": 0.14, "PBEsol": 0.17, "RPBE": 0.17}, "at_this_coverage": {"r²SCAN": {"J_m2": 0.02, "percent_of_the_clean_work": 0.8}}, "agreement": "The methods agree on the sign. In r²SCAN, PBEsol and RPBE it raises the work of separation of the boundary. They span 0.03 eV, or 18% of the largest."}, "with_the_guest_left_where_that_cut_finds_it": {"form": "added, 0.2 Å beneath the outermost plane of a face", "r²SCAN": {"guest_to_neighbours_A": {"Cu": [1.86, 1.88, 1.99, 2.01, 2.09]}, "largest_move_of_the_host_A": 1.05, "guest_Bader_charge_e": -0.92, "change_in_work_function_eV": 0.04, "segregation_energy_eV": -0.51}, "change_in_work_of_separation_eV_per_guest": {"r²SCAN": 0.33, "PBEsol": 0.4, "RPBE": 0.26}, "at_this_coverage": {"r²SCAN": {"J_m2": 0.05, "percent_of_the_clean_work": 1.9}}, "agreement": "The methods agree on the sign. In r²SCAN, PBEsol and RPBE it raises the work of this parting, which isn't the easiest. They span 0.14 eV, or 35% of the largest."}}, "structure": {"about": "The lowest form at the boundary, relaxed in r²SCAN, in Å, from the guest outwards. The boundary is normal to z.", "cell": [[8.258, 5.263, 0.0], [-2.064, 10.526, 0.0], [0.0, 0.0, 24.396]], "atoms": "C 0.00 0.00 0.00; Cu -1.09 -1.20 -1.10; Cu -0.98 0.98 1.43; Cu 1.08 1.69 -0.02; Cu 1.40 -0.46 1.39; Cu 1.12 -0.15 -1.72; Cu -0.88 -1.46 1.18; Cu -1.01 1.26 -1.42; Cu 1.02 -2.61 -1.18; Cu -3.07 0.29 -0.28; Cu 3.27 0.33 -0.26; Cu -1.06 3.19 0.10; Cu 1.10 1.79 2.66; Cu 1.09 -3.00 1.26; Cu -0.98 -0.51 -3.36; Cu 1.05 2.28 -2.56; Cu -0.96 -0.95 3.45; Cu 3.10 -2.11 0.07; Cu -3.10 -2.13 0.08; Cu -1.02 -3.64 -0.03; Cu -3.08 2.29 1.26; Cu 3.15 2.29 1.28; Cu 1.13 3.76 1.24; Cu -1.02 -3.03 -2.62; Cu 3.12 -1.52 -2.27; Cu -3.13 -1.54 -2.30; Cu -3.00 0.42 2.91; Cu -1.00 3.28 2.45; Cu 1.06 -1.93 -3.61; Cu 3.08 2.73 -1.15; Cu -3.04 0.89 -2.87; Cu -3.11 2.71 -1.16; Cu 3.14 0.89 -2.87; Cu -3.03 -1.99 2.42; Cu 3.22 0.42 2.90; Cu -0.97 1.42 4.04; Cu 1.05 4.18 -0.99; Cu 3.14 -2.00 2.42; Cu -0.99 -3.48 2.58; Cu 1.09 0.50 -4.30; Cu -1.01 3.72 -2.26; Cu 1.14 0.00 4.34; Cu -1.00 1.91 -3.94; Cu 1.06 -2.40 3.66; Cu 1.13 -4.96 -0.27; Cu -3.05 -3.96 -1.51; Cu 1.08 -4.39 -2.89; Cu -3.01 -4.36 1.35; Cu -3.07 2.85 3.67; Cu 3.14 2.87 3.67; Cu -0.99 -2.35 -5.03; Cu 1.12 4.32 3.46; Cu -3.06 -0.90 -4.70; Cu 3.15 -0.90 -4.68; Cu 1.09 2.42 5.09; Cu 1.15 -4.84 2.89; Cu -0.93 -5.39 -1.79; Cu -3.07 3.32 -3.61; Cu 3.10 3.32 -3.62; Cu -0.97 0.11 -5.74; Cu -3.04 -1.40 4.78; Cu -0.97 -2.85 5.07; Cu 3.16 -1.40 4.78; Cu 1.06 2.92 -5.01; Cu -0.95 -0.39 5.82; Cu 1.09 4.76 -3.32; Cu -0.75 -5.73 1.44; Cu 3.39 4.80 1.44; Cu -3.08 -3.36 -3.98; Cu 3.13 -3.35 -3.96; Cu -0.97 3.87 4.79; Cu -3.03 1.02 5.42; Cu 1.09 -1.30 -6.08; Cu 3.17 5.15 -1.81; Cu -3.03 -3.84 4.02; Cu 3.17 1.02 5.41; Cu -3.06 1.52 -5.37; Cu 3.15 -3.84 4.03; Cu 3.13 1.52 -5.38; Cu 1.11 6.17 1.33; Cu -0.98 4.35 -4.69; Cu 1.09 -1.82 6.13; Cu -0.97 -4.78 -4.34; Cu 1.07 -3.74 -5.37; Cu 1.07 6.56 -1.49; Cu -0.98 2.02 6.48; Cu -0.92 -5.26 4.31; Cu -1.00 2.52 -6.38; Cu 1.11 0.60 6.84; Cu 1.10 -4.24 5.41; Cu 1.08 1.13 -6.81; Cu -3.06 -6.34 -1.01; Cu -3.03 -5.76 -3.33; Cu -3.02 -6.78 1.22; Cu 3.20 5.27 4.35; Cu 3.10 6.90 -0.04; Cu -5.11 2.42 5.07; Cu -3.07 -2.73 -6.39; Cu 3.13 -2.73 -6.38; Cu -3.04 3.44 6.13; Cu 1.12 4.87 5.83; Cu -0.97 -1.71 -7.44; Cu 3.16 3.44 6.14; Cu -3.00 -6.21 3.44; Cu -3.03 -0.26 -7.15; Cu 3.16 -0.26 -7.14; Cu -3.02 -0.81 7.20; Cu -3.04 -3.24 6.47; Cu 3.16 5.77 -4.32; Cu -3.04 3.95 -6.09; Cu 3.16 -3.24 6.48; Cu 3.17 -0.81 7.20; Cu -0.96 -2.25 7.52; Cu 3.15 3.96 -6.09; Cu 1.09 5.37 -5.73; Cu -0.98 -4.14 -6.82; Cu 3.12 7.02 2.61; Cu 1.10 3.02 7.53; Cu -0.97 0.75 -8.19; Cu -3.04 -5.15 -5.74; Cu -0.95 0.19 8.25; Cu 1.09 3.55 -7.43; Cu -0.96 -4.66 6.82; Cu 1.05 -3.10 -7.86; Cu -0.96 4.46 7.20; Cu 3.12 7.55 -2.57; Cu -3.04 1.61 7.90; Cu -3.01 -5.66 5.81; Cu 3.15 1.61 7.90; Cu 1.14 -0.69 -8.56; Cu -3.08 2.16 -7.87; Cu 3.11 2.16 -7.87; Cu 1.11 -1.23 8.59; Cu 1.09 -3.66 7.89; Cu -0.96 5.00 -7.14; Cu -0.98 2.60 8.90; Cu -0.98 3.11 -8.74; Cu 1.10 1.19 9.32; Cu -3.05 -2.15 -8.74; Cu 3.15 -2.16 -8.73; Cu 3.17 5.87 6.84; Cu 1.04 1.78 -9.35; Cu -3.05 -7.60 -5.01; Cu -3.04 -2.67 8.89; Cu 3.15 -2.66 8.89; Cu -3.03 -4.52 -8.19; Cu 3.15 6.39 -6.81; Cu -0.96 -1.07 -9.78; Cu 1.11 5.45 8.25; Cu 3.18 4.03 8.60; Cu -1.02 -3.49 -9.35; Cu -3.01 0.46 -9.62; Cu -3.01 -0.21 9.65; Cu -0.95 -1.66 9.94; Cu -3.02 -5.07 8.24; Cu 3.18 0.46 -9.62; Cu 3.18 -0.21 9.65; Cu 1.10 6.01 -8.19; Cu 3.20 4.57 -8.56; Cu -0.97 -4.07 9.32; Cu -0.93 -5.96 -8.56; Cu 1.12 3.60 9.94; Cu -3.03 -6.98 -7.43; Cu 1.10 4.19 -9.78; Cu -0.96 0.78 10.71; Cu -0.95 -6.49 8.59; Cu 1.11 -4.80 -9.62; Cu 1.06 -3.06 10.39; Cu -0.95 5.06 9.65; Cu 1.08 -0.11 -10.94; Cu -3.03 -7.51 7.52; Cu -1.00 1.27 -10.94; Cu -3.07 2.21 10.40; Cu 3.13 2.21 10.39; Cu 1.14 -0.66 11.06; Cu 0.82 -2.64 -10.94; Cu 3.07 -1.57 -10.94; Cu -3.12 -1.57 -10.94; Cu -1.06 3.69 -10.94; Cu 2.89 2.63 -10.94; Cu -0.96 3.15 11.24; Cu -3.31 2.63 -10.94; Cu 3.16 6.45 9.32; Cu -3.03 -2.11 11.24; Cu 3.16 -2.11 11.24; Cu -3.03 -4.48 10.70; Cu -3.03 -6.33 -9.78; Cu 1.04 1.78 11.86; Cu -3.07 -4.00 -10.94; Cu 3.11 7.04 -9.35; Cu -0.96 -1.07 -12.11; Cu -0.99 -5.38 -10.94; Cu 1.10 6.05 10.71; Cu -1.02 -3.49 11.86; Cu 3.21 4.61 11.06; Cu -3.01 -6.92 9.94; Cu 3.14 5.15 -10.94; Cu -3.01 0.46 12.13; Cu 3.18 0.46 12.13; Cu -0.92 -5.92 11.06; Cu 1.06 6.53 -10.94; Cu 1.10 4.19 -12.11; Cu 1.11 -4.80 12.13; Cu -3.03 -6.33 -12.11; Cu 3.11 7.04 11.86"}, "run_times": ["relaxations with the learned potential PET-MAD, which propose the guest's sites, 4 runs (108 to 204 atoms): 87 to 704 s each on 16 vCPUs (AMD EPYC, Intel Xeon).", "r²SCAN relaxation, 3 runs (108 to 109 atoms): 95 to 179 s each on 8 vCPUs (AMD EPYC).", "r²SCAN single point, with a search for lower electronic states, in the DFT code (108 atoms): 354 s on 16 vCPUs (AMD EPYC).", "r²SCAN single point, with a search for lower electronic states, in the DFT code, 10 runs (109 to 205 atoms): 40 to 71 s each on one H100.", "r²SCAN single point, with a search for lower electronic states, in the DFT code, 2 runs (108 to 204 atoms): 35 to 66 s each on one H200.", "PBEsol stresses of the perfect crystal, for its lattice, in the DFT code (1 atoms): 4 s on 16 vCPUs (AMD EPYC).", "PBEsol single point, with a search for lower electronic states, in the DFT code, 2 runs (108 to 109 atoms): 428 to 594 s each on 8 vCPUs (AMD EPYC).", "RPBE stresses of the perfect crystal, for its lattice, in the DFT code (1 atoms): 5 s on 16 vCPUs (AMD EPYC).", "RPBE single point, with a search for lower electronic states, in the DFT code, 2 runs (108 to 109 atoms): 426 to 596 s each on 8 vCPUs (AMD EPYC).", "r²SCAN relaxation, 15 runs (204 to 205 atoms): 140 to 2,614 s each on 16 vCPUs (AMD EPYC, Intel Xeon, Intel Xeon 6975P-C, Intel Xeon Platinum 8488C).", "r²SCAN single point, with a search for lower electronic states, in the DFT code (204 atoms): 604 s on 32 vCPUs (AMD EPYC).", "PBEsol single point, with a search for lower electronic states, in the DFT code, 2 runs (204 to 205 atoms): 723 to 761 s each on 16 vCPUs (AMD EPYC).", "RPBE single point, with a search for lower electronic states, in the DFT code, 2 runs (204 to 205 atoms): 897 to 1,213 s each on 16 vCPUs (AMD EPYC, Intel Xeon).", "r²SCAN relaxation, 9 runs (203 to 205 atoms): 15 to 22 s each on one H100.", "PBEsol single point, with a search for lower electronic states, in the DFT code, 3 runs (204 to 205 atoms): 42 to 55 s each on one H100.", "RPBE single point, with a search for lower electronic states, in the DFT code, 3 runs (204 to 205 atoms): 43 to 47 s each on one H100."]}